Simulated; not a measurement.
{"material": "amorphous Si₆₈Mg₃₂ oxide", "family": "silicate, aluminate and oxynitride glasses", "design": {"Al": 0, "Mg": 32, "Sr": 0, "La": 0, "Y": 0, "Sc": 0, "Ta": 0, "Ti": 0, "nitrogen": 0}, "nominal_atomic_percent": {"Si": 25.37, "Mg": 11.94, "O": 62.69}, "method": "One small cell of this glass, which a learned potential quenched from the melt. r²SCAN in the DFT code relaxed the atoms without spin, in a cell whose volume the potential had set, and HSE06 was run on the result. A gap lies between a cell's highest filled and lowest empty levels at Γ, so tail and defect states count. The formation energy is from the elements' crystals and O₂ and N₂ molecules, with no correction. The quench is many orders of magnitude faster than any real melt's, and the glass has no hydrogen or pores, so a deposited film may be denser or lighter. This composition may crystallise or unmix when it is really melted.", "check_against_measurements": "None of these values has been checked against measurements.", "atoms_in_the_cell": {"Mg": 10, "O": 50, "Si": 20}, "shows_crystalline_order": false, "formation_energy_ev_per_atom": -2.908, "r2scan_gap_ev": 4.123, "hse06_gap_ev": 5.224, "relaxation": {"converged": true, "steps": 6, "energy_change_ev": -0.102, "largest_force_left_ev_per_angstrom": 0.016}, "structure_from_the_learned_potential": {"cubic_cell_side_angstrom": 10.33, "positions_angstrom": {"Mg": [[4.442, 8.199, 5.881], [7.937, 3.873, 1.665], [6.243, 8.594, 8.126], [3.352, 2.541, 7.14], [2.874, 6.718, 3.064], [9.516, 0.88, 2.738], [5.384, 9.042, 2.826], [1.16, 1.945, 5.265], [4.388, 1.256, 0.317], [0.594, 4.944, 3.186]], "O": [[1.55, 3.186, 3.633], [3.529, 9.74, 10.207], [1.306, 2.951, 6.921], [0.853, 6.914, 3.085], [0.202, 1.313, 9.416], [8.612, 8.903, 5.481], [5.655, 0.309, 1.628], [4.358, 9.597, 4.463], [8.167, 2.531, 8.256], [9.281, 3.455, 0.065], [3.454, 6.63, 4.961], [5.92, 2.221, 7.154], [7.074, 10.316, 8.239], [2.338, 5.166, 1.817], [3.26, 2.79, 1.31], [6.389, 1.714, 9.999], [3.033, 1.056, 3.123], [3.801, 4.125, 6.121], [7.645, 7.611, 9.633], [9.926, 0.977, 4.641], [5.245, 1.808, 4.6], [8.025, 9.912, 0.598], [1.498, 5.545, 6.402], [9.939, 4.58, 8.109], [7.547, 5.025, 8.897], [9.801, 9.106, 9.194], [1.752, 9.876, 8.186], [9.809, 0.303, 7.068], [2.968, 7.249, 9.832], [1.584, 8.637, 1.236], [7.583, 1.022, 5.576], [4.293, 9.151, 7.706], [2.927, 1.179, 5.722], [0.765, 1.906, 1.585], [5.499, 6.676, 9.305], [9.768, 4.233, 5.535], [7.188, 3.625, 5.107], [6.342, 7.834, 6.33], [8.073, 6.223, 5.129], [3.682, 1.351, 8.72], [3.701, 6.35, 7.508], [10.053, 9.435, 2.807], [8.941, 4.499, 3.206], [7.942, 1.833, 1.885], [3.992, 7.932, 1.899], [6.748, 8.083, 3.708], [3.763, 4.765, 9.791], [6.943, 5.405, 1.003], [1.463, 3.633, 10.081], [9.527, 7.627, 1.032]], "Si": [[8.772, 8.592, 10.314], [2.728, 4.227, 0.59], [0.502, 4.323, 6.78], [7.436, 7.769, 5.108], [8.697, 3.913, 8.862], [6.929, 6.124, 9.933], [6.49, 2.214, 5.581], [3.319, 10.105, 8.549], [0.352, 2.534, 0.087], [8.401, 4.688, 4.739], [7.038, 0.825, 0.99], [3.956, 6.233, 9.08], [8.967, 0.153, 5.673], [2.175, 2.259, 2.493], [0.306, 8.14, 2.16], [3.139, 5.557, 6.164], [0.22, 10.319, 8.45], [3.925, 0.808, 4.53], [3.046, 8.372, 0.671], [6.861, 1.538, 8.364]]}}, "structure_relaxed_by_dft": {"cubic_cell_side_angstrom": 10.33, "positions_angstrom": {"Mg": [[4.437, 8.209, 5.889], [7.942, 3.896, 1.676], [6.277, 8.601, 8.072], [3.35, 2.53, 7.107], [2.879, 6.748, 3.098], [9.508, 0.872, 2.735], [5.394, 9.041, 2.836], [1.136, 1.905, 5.286], [4.379, 1.254, 0.314], [0.578, 4.963, 3.189]], "O": [[1.547, 3.194, 3.655], [3.533, 9.737, 10.218], [1.307, 2.933, 6.913], [0.852, 6.925, 3.087], [0.212, 1.315, 9.417], [8.617, 8.901, 5.456], [5.646, 0.33, 1.626], [4.371, 9.595, 4.46], [8.185, 2.534, 8.235], [9.285, 3.46, 0.061], [3.48, 6.627, 4.98], [5.914, 2.212, 7.158], [7.092, 10.321, 8.232], [2.344, 5.18, 1.828], [3.26, 2.802, 1.322], [6.388, 1.719, 9.983], [3.02, 1.054, 3.118], [3.805, 4.121, 6.14], [7.642, 7.624, 9.616], [9.89, 0.99, 4.639], [5.238, 1.803, 4.602], [7.995, 9.891, 0.639], [1.51, 5.517, 6.359], [9.984, 4.581, 8.118], [7.578, 5.037, 8.878], [9.792, 9.123, 9.231], [1.749, 9.88, 8.193], [9.814, 0.307, 7.062], [2.999, 7.231, 9.87], [1.541, 8.616, 1.184], [7.552, 0.989, 5.596], [4.305, 9.173, 7.708], [2.92, 1.163, 5.721], [0.759, 1.925, 1.588], [5.518, 6.65, 9.292], [9.752, 4.208, 5.557], [7.184, 3.605, 5.099], [6.339, 7.843, 6.294], [8.058, 6.214, 5.107], [3.672, 1.354, 8.722], [3.685, 6.345, 7.526], [10.05, 9.436, 2.801], [8.941, 4.492, 3.216], [7.938, 1.842, 1.866], [3.96, 7.978, 1.936], [6.785, 8.092, 3.669], [3.774, 4.753, 9.801], [6.96, 5.42, 0.996], [1.477, 3.647, 10.079], [9.484, 7.609, 1.063]], "Si": [[8.757, 8.587, 0.011], [2.732, 4.246, 0.602], [0.515, 4.31, 6.767], [7.432, 7.773, 5.078], [8.724, 3.921, 8.846], [6.949, 6.126, 9.923], [6.481, 2.202, 5.582], [3.317, 10.104, 8.56], [0.359, 2.542, 0.082], [8.398, 4.676, 4.752], [7.031, 0.832, 0.977], [3.97, 6.224, 9.091], [8.954, 0.142, 5.67], [2.175, 2.278, 2.507], [0.291, 8.137, 2.154], [3.157, 5.551, 6.169], [0.211, 10.313, 8.451], [3.921, 0.799, 4.53], [3.029, 8.377, 0.685], [6.874, 1.538, 8.349]]}}, "run_times": ["a learned potential's quench at 7 K/ps in LAMMPS, 4 melts to a run, 4 runs (402 atoms): 4,264 to 4,468 s each on 4 vCPUs (AMD EPYC).", "a learned potential's quench of 6 small cells in LAMMPS (80 atoms): 235 s on 4 vCPUs (AMD EPYC).", "r²SCAN relaxation, 6 runs (78 to 80 atoms): 29 to 57 s each on 16 vCPUs (AMD EPYC, Intel Xeon).", "r²SCAN single point, 6 runs (78 to 80 atoms): 5 to 10 s each on 16 vCPUs (AMD EPYC).", "HSE06 single point, 6 runs (78 to 80 atoms): 14 to 22 s each on 16 vCPUs (AMD EPYC)."]}